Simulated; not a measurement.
{"material": "Cmcm YSi(001) on I-43d Sc₄C₃(110)", "family": "metals on semiconductors and insulators", "design": {"substrate": "Sc4C3", "film": "YSi", "fit": 1}, "method": "One abrupt interface between two stoichiometric slabs in vacuum, at 0 K, with the film strained to the substrate. Indices are on the axes of each space group's standard setting. Each crystal was relaxed beforehand in r²SCAN+rVV10 in VASP. The learned potential PET-MAD ranked its faces and endings, and with D3 chose the arrangement, and but for magnetic metals and some other magnets set the film's thinning and inner displacements and each slab's far face, which DFT holds as they are. r²SCAN+rVV10 in our DFT code (PAW, 480 eV, dipole correction) relaxed up to 6 Å on each side of the interface, and the same atoms of each slab alone, for up to three pairs of endings. The values are those of the pair with the highest work of separation less the cost of its two cuts, which is the potential's less what the bare slabs gain in DFT. That pair's bare substrate is then looked up in a table, made once beforehand, of the slabs that this library's calculations relaxed for the same cut of that face. The lowest in the same cell and on the same k-mesh is taken, unless one on another mesh, or in a smaller cell that tiles this one, is clearly lower. Any with more paired anions is passed over. The table's slab is run as it stands, in this cell and on this k-mesh, and here it's 0.27 J/m² lower than the search's own. So the work of separation, the substrate's bare levels and the dipole are that slab's. The bare film is the search's own, and may not be its lowest. The field that carries the joined cell's band edges to the interface is still fitted with the search's own slab. Band edges are those of the unstrained bulk crystals in HSE06, plus any spin–orbit shift, lined up by the atoms' potentials in each slab's middle, and followed to the interface along any field there.", "check_against_measurements": {"summary": "The barriers were compared with published measurements on 249 pairs, whatever face was measured and with a pair's two barriers related by its measured gap, and were 0.45 eV off for electrons and 0.53 for holes (root mean square), with the largest misses on wide gaps. Their differences between two substrates under one metal beat predicting none, though for electrons only narrowly without the gaps of over 5 eV, but those between two metals on one substrate didn't: they were 0.44 eV off against 0.38, though 70% of those measured at 0.2 eV or more had the right sign. The works were compared with those of 62 pairs, mostly from liquid drops on ceramics or glass and then raised by 28% (the median by which the solid metals' calculated surface energies exceed their liquids' measured surface tensions), and were 0.76 J/m² too high on average, most of all on nitrides, SiC and diamond, and their differences were worse than predicting none (1.04 against 0.54 J/m²). The dipole is unchecked. Where two metals' barriers were calculated to differ by 0.65 eV or more, the measured difference was typically a third of that, so a ranking of metals is the calculation's, and may not hold in real contacts. The 25 electron barriers that were calculated at 0.6 eV or less, with 1.5 eV or more for holes, were 0.5 eV too low on average. About a fifth of the library was added after this comparison: most of its magnets, ordered alloys and semimetals, every crystal of over 24 atoms, and those with Pr, Nd or a noble gas. Eleven electron barriers with those metals, seven of them Cr's, were then 0.77 eV off, or 0.43 without Cr on BN, which was 2.2 eV too low. Three more were stopped unfinished.", "properties": {"electron barrier": {"bar": "missed, with an error in a change of substrate of 0.63 eV, against a bar of 0.40 and 1.31 for predicting no change", "least_change_taken_as_resolved": "0.65 eV"}, "hole barrier": {"bar": "missed, with an error in a change of substrate of 0.80 eV, against a bar of 0.40 and 1.71 for predicting no change", "least_change_taken_as_resolved": "0.8 eV"}}, "failed": {"a barrier's change between two metals on one substrate": "an error of 0.44 eV, against a bar of 0.40 and 0.38 for predicting no change", "work of separation": "an error in a change of 1.04 J/m², against a bar of 0.45 and 0.54 for predicting no change"}}, "known_limit": "Against measurements of liquid metals on crystals with a gap, this method's works of separation did worse than predicting no change. They are those of ideal, clean faces, and can be many times the measured ones, above all on diamond, SiC and nitrides.", "warnings": ["Nothing tests how far the two crystals would react in time, or whether this interface could be grown. Other faces, endings or oxygen contents can give very different values."], "caution": "Some of these results are doubtful; see the notes after them.", "substrate": {"formula": "Sc4C3", "space_group": "I-43d", "lattice_lengths_A": [7.194, 7.194, 7.194], "face": "(110)", "cells_in_the_ending": 1, "outer_planes_before_relaxing": "Sc, ScC at 0.6 Å, C at 1.3 Å, ScC at 2.0 Å (the cut goes through a plane of Sc₂, and leaves it partly filled, with Sc)", "on_the_relaxed_bare_face": "each element's outermost atom lies at a depth of 0.0 Å for Sc and 1.3 Å for C", "hse06_gap_eV": 0.97, "r2scan_rvv10_gap_without_spin_orbit_coupling_eV": 0.53, "spin_orbit_coupling_included": false, "bare_ionisation_energy_eV": 3.21, "bare_electron_affinity_eV": 2.24}, "film": {"formula": "YSi", "space_group": "Cmcm", "lattice_lengths_A": [4.276, 10.526, 3.837], "face": "(001)", "cells_in_the_ending": 1, "outer_planes_before_relaxing": "YSi, YSi at 1.9 Å", "on_the_relaxed_bare_face": "each element's outermost atom lies at a depth of 0.0 Å for Si and 0.0 Å for Y", "note": "The lattice lengths are the unstrained crystal's, and the bare levels the strained film's.", "bare_work_function_eV": 3.17}, "fit": "5 cells of YSi(001) on 3 of Sc₄C₃(110), with [010] along [1-10], in 109.8 Å² and 249 atoms; the film is strained by +0.9% and −3.3% in the plane and +0.4% along its normal", "values": {"electron_barrier_eV": 0.91, "hole_barrier_eV": 0.06, "work_of_separation_J_per_m2": 1.75, "shortest_distance_across_A": 2.01, "interface_dipole_eV": 0.02}, "standard_errors": {"electron_barrier_eV": 0.2, "hole_barrier_eV": 0.2, "work_of_separation_J_per_m2": 0.08, "shortest_distance_across_A": 0.03, "interface_dipole_eV": 0.5}, "definitions": {"electron_barrier_eV": "The substrate's conduction edge less the Fermi level.", "hole_barrier_eV": "The Fermi level less the substrate's valence edge.", "work_of_separation_J_per_m2": "The energy to part the interface into two relaxed slabs, with the film still strained.", "shortest_distance_across_A": "The shortest distance between an atom of the substrate and one of the film.", "interface_dipole_eV": "How far joining raises the film's levels against the substrate's, from where a common vacuum level puts them.", "standard_errors": "Rough allowances for tied endings or joined cells, a field in a slab, charge in r²SCAN's bands or a semimetal's gap on the k-mesh. They aren't statistical, and leave out the method's own error."}, "search": ["the learned potential PET-MAD, with D3's dispersion, relaxed 32 placings of 2 pairs of endings, and has a work of separation of 2.19 J/m² for this one, against its own bare slabs", "Sc₄C₃ ends, before relaxing and in one cell of its face, in Sc, ScC at 0.6 Å, C at 1.3 Å, ScC at 2.0 Å (the cut goes through a plane of Sc₂, and leaves it partly filled, with Sc)", "YSi ends, before relaxing and in one cell of its face, in YSi, YSi at 1.9 Å"], "other_endings": ["with Sc₄C₃ ending in Sc, Sc at 0.5 Å, C at 1.1 Å, C at 1.8 Å (the cut goes through a plane of Sc₂, and leaves it partly filled, with Sc), the search's own cells rank 0.05 J/m² behind in the same DFT, and that pair was taken no further", "another pair of endings ties with the first, in this ranking or in the potential's alone, so its values could have come first"], "bonding": "shortest distance across 2.01 Å (Si–C, the film's atom first); contacts within 1.17 times their covalent radii and 0.7 Å of both atoms' shortest: Si–C 0.9 per nm² at 2.01 Å, Y–C 6.4 per nm² at 2.38–2.92 Å, Si–Sc 7.3 per nm² at 2.54–3.23 Å, Y–Sc 4.6 per nm² at 2.95–3.89 Å", "structure": {"cell_A": [[-8.307, 5.874, 0.0], [-2.077, -11.748, 0.0], [0.0, 0.0, 48.0]], "symbols": "Sc Sc C C C Sc Sc Sc Sc C C C Sc Sc Sc Sc C C C Sc Sc Sc Sc C C C Sc Sc Sc Sc C C C Sc Sc Sc Sc C C C Sc Sc Sc Sc C C C Sc Sc Sc Sc C C C Sc Sc Sc Sc C C C Sc Sc Sc Sc C C C Sc Sc Sc Sc C C C Sc Sc Sc Sc C C C Sc Sc Sc Sc C C C Sc Sc Sc Sc C C C Sc Sc Sc Sc C C C Sc Sc Sc Sc C C C Sc Sc Sc Sc C C C Sc Sc Sc Sc C C C Sc Sc Sc Sc C C C Sc Sc Sc Sc C C C Sc Sc Sc Sc C C C Sc Sc Sc Sc C C C Sc Sc Sc Sc C C C Sc Sc Sc Sc C C C Sc Sc Sc Sc C C C Sc Sc Sc Sc C C C Sc Sc Sc Sc C C C Sc Sc Y Si Y Si Y Si Y Si Y Si Y Si Y Si Y Si Y Si Y Si Y Si Y Si Y Si Y Si Y Si Y Si Y Si Y Si Y Si Y Si Y Si Y Si Y Si Y Si Y Si Y Si Y Si Y Si Y Si Y Si", "substrate_atoms": 189, "positions_from_the_learned_potential_A": [[-0.77, -2.84, 6.99], [-3.51, -0.84, 7.35], [-4.97, -2.43, 7.47], [-1.73, -4.6, 8.13], [-1.6, -1.32, 8.53], [-3.95, -5.73, 8.77], [-7.83, 3.06, 9.46], [-2.74, -3.03, 9.36], [-9.12, 0.3, 9.91], [-4.75, -0.99, 10.24], [-4.72, -4.51, 10.56], [-1.56, -3.31, 11.3], [-0.81, -1.17, 11.46], [-3.92, -2.04, 11.98], [-2.92, -5.01, 11.91], [-8.1, 1.76, 12.45], [-2.6, -0.37, 12.57], [-5.71, -1.47, 13.21], [-3.63, -4.04, 13.84], [-1.87, -2.64, 13.97], [-1.66, -5.87, 14.48], [-6.86, 0.0, 14.48], [-4.98, -2.64, 14.99], [-8.83, 1.84, 15.12], [-2.6, -1.47, 15.75], [-5.71, -0.37, 16.39], [-2.91, -4.11, 16.51], [-8.1, 0.88, 17.02], [-0.83, -2.06, 17.02], [-3.94, -1.17, 17.53], [-4.67, -3.3, 17.66], [-1.56, -4.41, 18.3], [-1.56, -1.1, 18.93], [-3.94, -5.58, 19.06], [-7.89, 2.94, 19.57], [-2.7, -2.94, 19.57], [-9.14, 0.29, 20.08], [-4.67, -1.1, 20.2], [-4.67, -4.41, 20.84], [-1.56, -3.3, 21.47], [-0.83, -1.17, 21.6], [-3.94, -2.06, 22.11], [-2.91, -5.0, 22.11], [-8.1, 1.76, 22.62], [-2.6, -0.37, 22.75], [-5.71, -1.47, 23.38], [-3.63, -4.04, 24.02], [-1.85, -2.64, 24.24], [-1.7, -5.87, 24.67], [-6.88, 0.05, 24.56], [-4.98, -2.59, 25.11], [-8.8, 1.78, 25.26], [-2.68, -1.56, 26.15], [-5.69, -0.44, 26.34], [-2.86, -3.97, 26.75], [-8.02, 0.89, 27.25], [-0.57, -2.07, 27.53], [-4.31, -1.07, 27.92], [-4.74, -3.37, 28.59], [-1.53, -4.31, 28.42], [-1.39, -0.87, 29.27], [-3.96, -5.58, 29.02], [-2.53, -2.9, 29.67], [-4.92, -8.71, 6.99], [-7.66, -6.71, 7.35], [-7.05, 3.44, 7.47], [-3.81, 1.28, 8.13], [-5.76, -7.19, 8.53], [-6.03, 0.15, 8.77], [-3.68, -8.68, 9.46], [-4.82, 2.84, 9.36], [-2.89, 0.3, 9.91], [-8.91, -6.86, 10.24], [-6.79, 1.37, 10.56], [-3.64, 2.56, 11.3], [-4.96, -7.04, 11.46], [-5.99, 3.84, 11.98], [-5.0, 0.86, 11.91], [-3.94, -9.98, 12.45], [-6.75, -6.24, 12.57], [-7.79, 4.41, 13.21], [-5.71, 1.84, 13.84], [-6.02, -8.52, 13.97], [-3.74, -0.0, 14.48], [-0.63, 0.0, 14.48], [-7.06, 3.23, 14.99], [-2.6, 1.84, 15.12], [-6.75, -7.34, 15.75], [-7.79, 5.51, 16.39], [-4.98, 1.76, 16.51], [-1.87, 0.88, 17.02], [-4.98, -7.93, 17.02], [-8.1, -7.05, 17.53], [-6.75, 2.57, 17.66], [-3.63, 1.47, 18.3], [-5.71, -6.98, 18.93], [-6.02, 0.29, 19.06], [-3.74, -8.81, 19.57], [-4.78, 2.94, 19.57], [-2.91, 0.29, 20.08], [-6.75, 4.77, 20.2], [-6.75, 1.47, 20.84], [-3.63, 2.57, 21.47], [-4.98, -7.05, 21.6], [-6.02, 3.82, 22.11], [-4.98, 0.88, 22.11], [-3.94, -9.98, 22.62], [-6.75, -6.24, 22.75], [-7.79, 4.41, 23.38], [-5.71, 1.84, 24.02], [-6.01, -8.53, 24.09], [-3.72, -0.04, 24.7], [-0.61, 0.01, 24.66], [-7.07, 3.25, 25.18], [-2.59, 1.81, 25.33], [-6.79, -7.38, 25.82], [-7.75, 5.45, 26.48], [-4.96, 1.71, 26.62], [-1.9, 0.67, 27.31], [-4.96, -7.83, 26.92], [-7.99, -7.05, 27.67], [-6.69, 2.58, 27.77], [-3.74, 1.21, 28.48], [-5.78, -6.95, 28.81], [-5.45, 1.97, 29.55], [-4.62, -8.83, 29.28], [-7.0, -2.84, 6.99], [-1.43, -6.71, 7.35], [-2.89, -8.31, 7.47], [-7.96, -4.6, 8.13], [-7.83, -1.32, 8.53], [-10.18, -5.73, 8.77], [-5.75, -2.81, 9.46], [-8.97, -3.03, 9.36], [-7.05, -5.57, 9.91], [-2.68, -6.86, 10.24], [-2.64, -10.38, 10.56], [-7.79, -3.31, 11.3], [-7.04, -1.17, 11.46], [-1.84, -7.91, 11.98], [-9.15, -5.01, 11.91], [-6.02, -4.11, 12.45], [-8.83, -0.37, 12.57], [-3.63, -7.34, 13.21], [-9.86, -4.04, 13.84], [-8.1, -2.64, 13.97], [-7.89, -5.87, 14.48], [-4.78, -5.87, 14.48], [-2.91, -8.52, 14.99], [-6.75, -4.04, 15.12], [-8.83, -1.47, 15.75], [-3.63, -6.24, 16.39], [-9.14, -4.11, 16.51], [-6.02, -5.0, 17.02], [-7.06, -2.06, 17.02], [-1.87, -7.05, 17.53], [-2.6, -9.18, 17.66], [-7.79, -4.41, 18.3], [-7.79, -1.1, 18.93], [-10.18, -5.58, 19.06], [-5.82, -2.94, 19.57], [-8.93, -2.94, 19.57], [-7.06, -5.58, 20.08], [-2.6, -6.98, 20.2], [-2.6, -10.28, 20.84], [-7.79, -3.3, 21.47], [-7.06, -1.17, 21.6], [-1.87, -7.93, 22.11], [-9.14, -5.0, 22.11], [-6.02, -4.11, 22.62], [-8.83, -0.37, 22.75], [-3.63, -7.34, 23.38], [-9.86, -4.04, 24.02], [-8.12, -2.66, 24.1], [-7.89, -5.86, 24.66], [-4.77, -5.8, 24.69], [-2.86, -8.54, 25.13], [-6.76, -3.97, 25.41], [-9.02, -1.62, 25.85], [-3.63, -6.1, 26.62], [-9.17, -4.17, 26.75], [-6.1, -4.9, 27.41], [-7.15, -1.96, 26.93], [-1.76, -7.12, 27.76], [-2.74, -9.22, 28.07], [-7.98, -4.73, 28.53], [-8.04, -1.0, 28.75], [-10.06, -5.01, 29.41], [-7.21, -2.77, 29.55], [-9.94, -5.37, 40.99], [-4.15, -9.47, 41.01], [-2.26, -8.16, 39.06], [-8.21, -3.95, 39.08], [-10.0, -5.34, 37.14], [-4.06, -9.53, 37.13], [-2.27, -8.16, 35.21], [-8.22, -3.97, 35.23], [-10.03, -5.47, 33.16], [-4.06, -9.59, 33.35], [-2.33, -8.11, 31.4], [-8.32, -3.88, 31.62], [-4.54, -6.55, 40.99], [-7.06, -4.77, 41.01], [-5.17, -3.46, 39.06], [-2.81, -5.13, 39.08], [-4.6, -6.51, 37.14], [-6.97, -4.83, 37.13], [-5.16, -3.42, 35.2], [-2.8, -5.1, 35.22], [-4.63, -6.49, 33.4], [-6.96, -4.82, 33.33], [-5.12, -3.44, 31.49], [-2.88, -5.17, 31.49], [-7.45, -1.85, 40.99], [-1.66, -5.94, 41.01], [-8.07, 1.24, 39.06], [-5.71, -0.43, 39.08], [-7.51, -1.81, 37.14], [-1.57, -6.01, 37.13], [-8.08, 1.25, 35.23], [-5.71, -0.43, 35.22], [-7.48, -1.73, 33.29], [-1.56, -6.01, 33.27], [-8.54, 0.72, 30.33], [-5.71, -0.53, 31.2], [-2.05, -3.02, 40.99], [-4.57, -1.25, 41.01], [-2.67, 0.06, 39.06], [-0.32, -1.6, 39.08], [-2.11, -2.99, 37.14], [-4.47, -1.31, 37.13], [-2.69, 0.04, 35.23], [-0.31, -1.61, 35.22], [-1.95, -2.94, 33.14], [-4.42, -1.24, 33.2], [-2.78, 0.21, 30.96], [-0.31, -1.54, 30.78], [-4.96, 1.68, 40.99], [-7.48, 3.45, 41.01], [-7.66, -6.99, 39.06], [-5.3, -8.65, 39.08], [-5.01, 1.71, 37.14], [-7.38, 3.39, 37.13], [-7.67, -7.0, 35.22], [-5.31, -8.69, 35.25], [-5.13, 1.67, 33.28], [-7.38, 3.41, 33.34], [-7.16, -6.39, 30.68], [-5.41, -8.65, 31.68]], "relaxed_positions_A": [[-0.77, -2.84, 6.99], [-3.51, -0.84, 7.35], [-4.97, -2.43, 7.47], [-1.73, -4.6, 8.13], [-1.6, -1.32, 8.53], [-3.95, -5.73, 8.77], [-7.83, 3.06, 9.46], [-2.74, -3.03, 9.36], [-9.12, 0.3, 9.91], [-4.75, -0.99, 10.24], [-4.72, -4.51, 10.56], [-1.56, -3.31, 11.3], [-0.81, -1.17, 11.46], [-3.92, -2.04, 11.98], [-2.92, -5.01, 11.91], [-8.1, 1.76, 12.45], [-2.6, -0.37, 12.57], [-5.71, -1.47, 13.21], [-3.63, -4.04, 13.84], [-1.87, -2.64, 13.97], [-1.66, -5.87, 14.48], [-6.86, 0.0, 14.48], [-4.98, -2.64, 14.99], [-8.83, 1.84, 15.12], [-2.6, -1.47, 15.75], [-5.71, -0.37, 16.39], [-2.91, -4.11, 16.51], [-8.1, 0.88, 17.02], [-0.83, -2.06, 17.02], [-3.94, -1.17, 17.53], [-4.67, -3.3, 17.66], [-1.56, -4.41, 18.3], [-1.56, -1.1, 18.93], [-3.94, -5.58, 19.06], [-7.89, 2.94, 19.57], [-2.7, -2.94, 19.57], [-9.14, 0.29, 20.08], [-4.67, -1.1, 20.2], [-4.67, -4.41, 20.84], [-1.56, -3.3, 21.47], [-0.83, -1.17, 21.6], [-3.94, -2.06, 22.11], [-2.91, -5.0, 22.11], [-8.1, 1.76, 22.62], [-2.6, -0.37, 22.75], [-5.71, -1.47, 23.38], [-3.63, -4.04, 24.02], [-1.85, -2.65, 24.25], [-1.68, -5.88, 24.68], [-6.86, 0.05, 24.57], [-4.97, -2.57, 25.1], [-8.8, 1.78, 25.29], [-2.69, -1.57, 26.15], [-5.69, -0.47, 26.35], [-2.83, -3.97, 26.74], [-8.01, 0.88, 27.27], [-0.57, -2.08, 27.54], [-4.28, -1.09, 27.93], [-4.74, -3.38, 28.63], [-1.55, -4.34, 28.43], [-1.44, -0.9, 29.29], [-3.93, -5.54, 29.02], [-2.51, -2.91, 29.7], [-4.92, -8.71, 6.99], [-7.66, -6.71, 7.35], [-7.05, 3.44, 7.47], [-3.81, 1.28, 8.13], [-5.76, -7.19, 8.53], [-6.03, 0.15, 8.77], [-3.68, -8.68, 9.46], [-4.82, 2.84, 9.36], [-2.89, 0.3, 9.91], [-8.91, -6.86, 10.24], [-6.79, 1.37, 10.56], [-3.64, 2.56, 11.3], [-4.96, -7.04, 11.46], [-5.99, 3.84, 11.98], [-5.0, 0.86, 11.91], [-3.94, -9.98, 12.45], [-6.75, -6.24, 12.57], [-7.79, 4.41, 13.21], [-5.71, 1.84, 13.84], [-6.02, -8.52, 13.97], [-3.74, 0.0, 14.48], [-0.63, 0.0, 14.48], [-7.06, 3.23, 14.99], [-2.6, 1.84, 15.12], [-6.75, -7.34, 15.75], [-7.79, 5.51, 16.39], [-4.98, 1.76, 16.51], [-1.87, 0.88, 17.02], [-4.98, -7.93, 17.02], [-8.1, -7.05, 17.53], [-6.75, 2.57, 17.66], [-3.63, 1.47, 18.3], [-5.71, -6.98, 18.93], [-6.02, 0.29, 19.06], [-3.74, -8.81, 19.57], [-4.78, 2.94, 19.57], [-2.91, 0.29, 20.08], [-6.75, 4.77, 20.2], [-6.75, 1.47, 20.84], [-3.63, 2.57, 21.47], [-4.98, -7.05, 21.6], [-6.02, 3.82, 22.11], [-4.98, 0.88, 22.11], [-3.94, -9.98, 22.62], [-6.75, -6.24, 22.75], [-7.79, 4.41, 23.38], [-5.71, 1.84, 24.02], [-6.01, -8.53, 24.1], [-3.7, -0.04, 24.71], [-0.61, 0.0, 24.67], [-7.07, 3.25, 25.19], [-2.59, 1.81, 25.34], [-6.79, -7.38, 25.82], [-7.77, 5.45, 26.51], [-4.95, 1.71, 26.62], [-1.9, 0.68, 27.33], [-4.96, -7.83, 26.93], [-7.99, -7.05, 27.67], [-6.68, 2.58, 27.77], [-3.76, 1.23, 28.5], [-5.74, -6.94, 28.81], [-5.46, 1.99, 29.56], [-4.61, -8.83, 29.31], [-7.0, -2.84, 6.99], [-1.43, -6.71, 7.35], [-2.89, -8.31, 7.47], [-7.96, -4.6, 8.13], [-7.83, -1.32, 8.53], [-10.18, -5.73, 8.77], [-5.75, -2.81, 9.46], [-8.97, -3.03, 9.36], [-7.05, -5.57, 9.91], [-2.68, -6.86, 10.24], [-2.64, -10.38, 10.56], [-7.79, -3.31, 11.3], [-7.04, -1.17, 11.46], [-1.84, -7.91, 11.98], [-9.15, -5.01, 11.91], [-6.02, -4.11, 12.45], [-8.83, -0.37, 12.57], [-3.63, -7.34, 13.21], [-9.86, -4.04, 13.84], [-8.1, -2.64, 13.97], [-7.89, -5.87, 14.48], [-4.78, -5.87, 14.48], [-2.91, -8.52, 14.99], [-6.75, -4.04, 15.12], [-8.83, -1.47, 15.75], [-3.63, -6.24, 16.39], [-9.14, -4.11, 16.51], [-6.02, -5.0, 17.02], [-7.06, -2.06, 17.02], [-1.87, -7.05, 17.53], [-2.6, -9.18, 17.66], [-7.79, -4.41, 18.3], [-7.79, -1.1, 18.93], [-10.18, -5.58, 19.06], [-5.82, -2.94, 19.57], [-8.93, -2.94, 19.57], [-7.06, -5.58, 20.08], [-2.6, -6.98, 20.2], [-2.6, -10.28, 20.84], [-7.79, -3.3, 21.47], [-7.06, -1.17, 21.6], [-1.87, -7.93, 22.11], [-9.14, -5.0, 22.11], [-6.02, -4.11, 22.62], [-8.83, -0.37, 22.75], [-3.63, -7.34, 23.38], [-9.86, -4.04, 24.02], [-8.12, -2.66, 24.11], [-7.87, -5.85, 24.67], [-4.77, -5.8, 24.69], [-2.86, -8.55, 25.12], [-6.74, -3.97, 25.41], [-9.02, -1.63, 25.86], [-3.63, -6.11, 26.63], [-9.18, -4.16, 26.77], [-6.08, -4.9, 27.41], [-7.14, -1.98, 26.94], [-1.76, -7.13, 27.76], [-2.75, -9.23, 28.09], [-7.98, -4.73, 28.5], [-8.07, -1.01, 28.75], [-10.03, -5.03, 29.43], [-7.23, -2.77, 29.58], [-9.95, -5.37, 41.08], [-4.16, -9.47, 41.1], [-2.27, -8.16, 39.16], [-8.22, -3.95, 39.17], [-10.01, -5.33, 37.23], [-4.07, -9.53, 37.22], [-2.3, -8.15, 35.29], [-8.25, -3.95, 35.31], [-10.03, -5.47, 33.2], [-4.1, -9.6, 33.41], [-2.35, -8.14, 31.48], [-8.3, -3.88, 31.65], [-4.55, -6.55, 41.08], [-7.07, -4.77, 41.1], [-5.18, -3.46, 39.16], [-2.82, -5.13, 39.17], [-4.61, -6.51, 37.23], [-6.98, -4.83, 37.22], [-5.18, -3.4, 35.27], [-2.82, -5.08, 35.29], [-4.64, -6.5, 33.45], [-6.97, -4.8, 33.38], [-5.11, -3.42, 31.53], [-2.91, -5.21, 31.51], [-7.46, -1.85, 41.08], [-1.67, -5.94, 41.1], [-8.08, 1.24, 39.16], [-5.72, -0.43, 39.17], [-7.52, -1.81, 37.23], [-1.58, -6.01, 37.22], [-8.1, 1.28, 35.28], [-5.73, -0.4, 35.29], [-7.49, -1.74, 33.35], [-1.59, -6.01, 33.34], [-8.55, 0.66, 30.37], [-5.73, -0.5, 31.25], [-2.06, -3.02, 41.08], [-4.58, -1.24, 41.1], [-2.68, 0.06, 39.16], [-0.33, -1.6, 39.17], [-2.12, -2.98, 37.23], [-4.48, -1.31, 37.22], [-2.71, 0.06, 35.3], [-0.32, -1.6, 35.28], [-1.95, -2.94, 33.17], [-4.43, -1.24, 33.26], [-2.78, 0.2, 30.97], [-0.31, -1.57, 30.82], [-4.97, 1.68, 41.08], [-7.49, 3.46, 41.1], [-7.67, -6.99, 39.16], [-5.31, -8.65, 39.17], [-5.02, 1.71, 37.23], [-7.39, 3.39, 37.22], [-7.7, -6.99, 35.27], [-5.33, -8.69, 35.32], [-5.14, 1.68, 33.31], [-7.4, 3.42, 33.37], [-7.1, -6.37, 30.7], [-5.41, -8.64, 31.72]], "largest_force_eV_per_A": 0.029}, "notes_on_the_results": {"warnings": ["Alone, the slab of Sc₄C₃ has states deep in its gap, as a face that isn't fully reconstructed does. Its bare levels, the dipole and the work may therefore be far from a real surface's, and so may the line-up where the crystals hardly bond.", "The Fermi level has reached r²SCAN's own valence band, whose carriers hold it back, so the barriers are less sure. The edges are read just behind the relaxed atoms.", "The joined cell has rearranged, moving an atom of Sc in Sc₄C₃ by 2.9 Å and an atom of Y in YSi by 1.3 Å, and another search could end elsewhere.", "Alone, the slab of Sc₄C₃ has rearranged, moving an atom of C by 2.7 Å. Its bare levels are that slab's, and the work is measured against it.", "The method joins the film to the table's slab again only where under 0.5 J/m² of work is left, so this joined cell is the search's own, and may not be the lowest. A lower one would have a higher work, and could have another line-up and dipole.", "The comparison with measurements had each search's own bare slabs and joined cell, so it doesn't test a work that is found this way."]}, "run_times": ["structure search with the learned potential PET-MAD and D3 (249 atoms): 783 s on 16 vCPUs (AMD EPYC).", "r²SCAN+rVV10 potentials and edges of a bulk crystal in our DFT code (14 atoms): 11 s on 16 vCPUs (Intel Xeon).", "HSE06 band edges of a bulk crystal in our DFT code (14 atoms): 14 s on 16 vCPUs (AMD EPYC).", "r²SCAN+rVV10 relaxation of a slab in our DFT code, 3 runs (60 to 249 atoms): 53 to 2,521 s each on 16 vCPUs (Intel Xeon).", "r²SCAN+rVV10 single point of a slab in our DFT code, 2 runs (189 to 249 atoms): 213 to 697 s each on 60 vCPUs (Intel Xeon).", "r²SCAN+rVV10 single point of a slab in our DFT code (60 atoms): 95 s on 16 vCPUs (Intel Xeon).", "r²SCAN+rVV10 relaxation of a slab in our DFT code, 2 runs (189 to 249 atoms): 2,683 to 5,835 s each on 16 vCPUs (Intel Xeon).", "r²SCAN+rVV10 single point of a slab in our DFT code, 2 runs (189 to 249 atoms): 1,234 to 1,815 s each on 60 vCPUs (AMD EPYC, Intel Xeon).", "r²SCAN+rVV10 single point of the table's slab in our DFT code (189 atoms): 1,594 s on 60 vCPUs (Intel Xeon).", "HSE06 band edges of Sc₄C₃, at listed points and over the zone, in our DFT code (14 atoms): 19 s on 16 vCPUs (Intel Xeon)."]}